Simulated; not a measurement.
{"material": "I4/mmm VNi₃(001) on Pm-3m TlCl(100)", "family": "metals on semiconductors and insulators", "design": {"substrate": "TlCl", "film": "VNi3", "fit": 1}, "method": "One abrupt interface between two stoichiometric slabs in vacuum, at 0 K, with the film strained to the substrate. Indices are on the axes of each space group's standard setting. Each crystal was relaxed beforehand in r²SCAN+rVV10 in VASP. The learned potential PET-MAD ranked its faces and endings, and with D3 chose the arrangement, and but for magnetic metals and some other magnets set the film's thinning and inner displacements and each slab's far face, which DFT holds as they are. r²SCAN+rVV10 in our DFT code (PAW, 480 eV, dipole correction) relaxed up to 6 Å on each side of the interface, and the same atoms of each slab alone, for up to three pairs of endings. The values are those of the pair with the highest work of separation less the cost of its two cuts, which is the potential's. Band edges are those of the unstrained bulk crystals in HSE06, plus any spin–orbit shift, lined up by the atoms' potentials in each slab's middle, and followed to the interface along any field there. The spin–orbit shifts of TlCl are HSE06's own, on that build. They're how far the whole zone's edges move, against the mean potential, when the coupling is turned on.", "check_against_measurements": {"summary": "The barriers were compared with published measurements on 249 pairs, whatever face was measured and with a pair's two barriers related by its measured gap, and were 0.45 eV off for electrons and 0.53 for holes (root mean square), with the largest misses on wide gaps. Their differences between two substrates under one metal beat predicting none, though for electrons only narrowly without the gaps of over 5 eV, but those between two metals on one substrate didn't: they were 0.44 eV off against 0.38, though 70% of those measured at 0.2 eV or more had the right sign. The works were compared with those of 62 pairs, mostly from liquid drops on ceramics or glass and then raised by 28% (the median by which the solid metals' calculated surface energies exceed their liquids' measured surface tensions), and were 0.76 J/m² too high on average, most of all on nitrides, SiC and diamond, and their differences were worse than predicting none (1.04 against 0.54 J/m²). The dipole is unchecked. Where two metals' barriers were calculated to differ by 0.65 eV or more, the measured difference was typically a third of that, so a ranking of metals is the calculation's, and may not hold in real contacts. The 25 electron barriers that were calculated at 0.6 eV or less, with 1.5 eV or more for holes, were 0.5 eV too low on average. About a fifth of the library was added after this comparison: most of its magnets, ordered alloys and semimetals, every crystal of over 24 atoms, and those with Pr, Nd or a noble gas. Eleven electron barriers with those metals, seven of them Cr's, were then 0.77 eV off, or 0.43 without Cr on BN, which was 2.2 eV too low. Three more were stopped unfinished.", "properties": {"electron barrier": {"bar": "missed, with an error in a change of substrate of 0.63 eV, against a bar of 0.40 and 1.31 for predicting no change", "least_change_taken_as_resolved": "0.65 eV"}, "hole barrier": {"bar": "missed, with an error in a change of substrate of 0.80 eV, against a bar of 0.40 and 1.71 for predicting no change", "least_change_taken_as_resolved": "0.8 eV"}}, "failed": {"a barrier's change between two metals on one substrate": "an error of 0.44 eV, against a bar of 0.40 and 0.38 for predicting no change", "work of separation": "an error in a change of 1.04 J/m², against a bar of 0.45 and 0.54 for predicting no change"}}, "known_limit": "Against measurements of liquid metals on crystals with a gap, this method's works of separation did worse than predicting no change. They are those of ideal, clean faces, and can be many times the measured ones, above all on diamond, SiC and nitrides.", "warnings": ["Nothing tests how far the two crystals would react in time, or whether this interface could be grown. Other faces, endings or oxygen contents can give very different values."], "caution": "Some of these results are doubtful; see the notes after them.", "substrate": {"formula": "TlCl", "space_group": "Pm-3m", "lattice_lengths_A": [3.796, 3.796, 3.796], "face": "(100)", "cells_in_the_ending": 2, "outer_planes_before_relaxing": "Tl, Cl₂ at 1.9 Å", "on_the_relaxed_bare_face": "each element's outermost atom lies at a depth of 0.0 Å for Tl and 1.5 Å for Cl", "hse06_gap_eV": 2.22, "r2scan_rvv10_gap_without_spin_orbit_coupling_eV": 2.37, "spin_orbit_coupling_included": true, "bare_ionisation_energy_eV": 5.13, "bare_electron_affinity_eV": 2.91}, "film": {"formula": "VNi3", "space_group": "I4/mmm", "lattice_lengths_A": [3.484, 3.484, 7.109], "face": "(001)", "cells_in_the_ending": 1, "outer_planes_before_relaxing": "VNi, Ni₂ at 1.8 Å", "on_the_relaxed_bare_face": "each element's outermost atom lies at a depth of 0.0 Å for V and 0.1 Å for Ni", "note": "The lattice lengths are the unstrained crystal's, and the bare levels the strained film's.", "bare_work_function_eV": 4.76}, "fit": "5 cells of VNi₃(001) on 4 of TlCl(100), with [2-10] along [001], in 57.6 Å² and 120 atoms; the film is strained by −2.5% and −2.5% in the plane and +2.5% along its normal", "values": {"electron_barrier_eV": null, "hole_barrier_eV": null, "work_of_separation_J_per_m2": 0.84, "shortest_distance_across_A": 2.3, "interface_dipole_eV": null}, "standard_errors": {"electron_barrier_eV": null, "hole_barrier_eV": null, "interface_dipole_eV": null}, "definitions": {"electron_barrier_eV": "The substrate's conduction edge less the Fermi level.", "hole_barrier_eV": "The Fermi level less the substrate's valence edge.", "work_of_separation_J_per_m2": "The energy to part the interface into two relaxed slabs, with the film still strained.", "shortest_distance_across_A": "The shortest distance between an atom of the substrate and one of the film.", "interface_dipole_eV": "How far joining raises the film's levels against the substrate's, from where a common vacuum level puts them.", "standard_errors": "Rough allowances for tied endings, a field in a slab, charge in r²SCAN's bands or a semimetal's gap on the k-mesh. They aren't statistical, and leave out the method's own error."}, "search": ["the learned potential PET-MAD, with D3's dispersion, relaxed 32 placings of 2 pairs of endings, and has a work of separation of 0.83 J/m² for this one", "TlCl(100) is made neutral by a partly filled outer plane, and ends, before relaxing and in 2 cells of its face, in Tl, Cl₂ at 1.9 Å", "VNi₃ ends, before relaxing and in one cell of its face, in VNi, Ni₂ at 1.8 Å"], "other_endings": null, "bonding": "shortest distance across 2.30 Å (V–Cl, the film's atom first); contacts within 1.17 times their covalent radii and 0.7 Å of both atoms' shortest: V–Cl 3.5 per nm² at 2.30–2.34 Å, V–Tl 3.5 per nm² at 2.69–3.19 Å, Ni–Tl 3.5 per nm² at 2.73–3.05 Å", "structure": {"cell_A": [[0.0, 7.592, 0.0], [-7.592, 0.0, 0.0], [0.0, 0.0, 48.0]], "symbols": "Tl Cl Cl Tl Tl Cl Cl Tl Tl Cl Cl Tl Tl Cl Cl Tl Tl Cl Cl Tl Tl Cl Cl Tl Tl Cl Cl Tl Tl Cl Cl Tl Tl Cl Cl Tl Tl Cl Cl Tl Ni Ni V Ni Ni Ni V Ni Ni Ni V Ni Ni Ni V Ni Ni Ni V Ni Ni Ni V Ni Ni Ni V Ni Ni Ni V Ni Ni Ni V Ni Ni Ni V Ni Ni Ni V Ni Ni Ni V Ni Ni Ni V Ni Ni Ni V Ni Ni Ni V Ni Ni Ni V Ni Ni Ni V Ni Ni Ni V Ni Ni Ni V Ni Ni Ni V Ni", "substrate_atoms": 40, "positions_from_the_learned_potential_A": [[-7.59, 7.59, 7.28], [-1.9, 5.69, 8.77], [-5.69, 5.7, 8.77], [-0.0, 0.0, 10.99], [-7.59, 3.8, 10.46], [-1.9, 5.69, 12.67], [-5.69, 5.69, 12.67], [0.0, 0.0, 14.56], [-0.0, 3.8, 14.56], [-1.9, 5.69, 16.46], [-5.69, 5.69, 16.46], [0.0, 0.0, 18.36], [-0.0, 3.8, 18.36], [-1.88, 5.67, 20.29], [-5.72, 5.7, 20.4], [-7.48, 0.13, 22.39], [-7.59, 3.89, 22.05], [-1.84, 5.84, 23.71], [-5.67, 5.69, 23.9], [-7.47, 4.7, 25.74], [-3.79, 3.79, 7.28], [-5.7, 1.89, 8.77], [-1.89, 1.91, 8.77], [-3.8, 3.8, 10.99], [-3.8, 0.0, 10.46], [-5.69, 1.9, 12.67], [-1.9, 1.9, 12.67], [-3.8, 3.8, 14.56], [-3.8, 7.59, 14.56], [-5.69, 1.9, 16.46], [-1.9, 1.9, 16.46], [-3.8, 3.8, 18.36], [-3.8, 7.59, 18.36], [-5.67, 1.95, 20.3], [-1.87, 1.89, 20.36], [-3.74, 3.87, 22.33], [-3.76, 0.04, 22.09], [-6.94, 1.29, 25.55], [-3.76, 3.19, 25.64], [-3.89, 0.22, 25.53], [-5.35, 2.07, 40.72], [-6.11, 7.39, 40.72], [-4.59, 0.55, 39.02], [-6.87, 1.31, 39.01], [-6.11, 7.38, 37.19], [-5.35, 2.07, 37.19], [-6.87, 1.31, 35.39], [-4.6, 0.55, 35.39], [-5.35, 2.07, 33.57], [-6.11, 7.38, 33.57], [-4.6, 0.56, 31.76], [-6.87, 1.31, 31.75], [-6.12, 7.4, 29.91], [-5.35, 2.07, 29.9], [-6.91, 1.29, 27.86], [-4.58, 0.57, 28.18], [-2.32, 3.59, 40.72], [-3.08, 1.31, 40.72], [-1.56, 2.07, 39.02], [-3.84, 2.83, 39.01], [-3.08, 1.31, 37.19], [-2.32, 3.59, 37.19], [-3.84, 2.83, 35.39], [-1.56, 2.07, 35.39], [-2.32, 3.59, 33.57], [-3.08, 1.31, 33.57], [-1.56, 2.07, 31.76], [-3.84, 2.83, 31.75], [-3.08, 1.32, 29.93], [-2.33, 3.58, 29.94], [-3.81, 2.89, 27.9], [-1.57, 2.06, 28.2], [-3.83, 6.62, 40.72], [-4.59, 4.35, 40.72], [-3.08, 5.11, 39.02], [-5.35, 5.87, 39.01], [-4.6, 4.35, 37.19], [-3.84, 6.63, 37.19], [-5.35, 5.87, 35.39], [-3.08, 5.11, 35.39], [-3.84, 6.63, 33.57], [-4.6, 4.35, 33.57], [-3.08, 5.1, 31.78], [-5.35, 5.87, 31.75], [-4.59, 4.35, 29.93], [-3.84, 6.64, 29.96], [-5.35, 5.88, 28.17], [-3.06, 5.15, 28.22], [-0.8, 0.55, 40.72], [-1.56, 5.87, 40.72], [-0.04, 6.63, 39.02], [-2.32, 7.39, 39.01], [-1.56, 5.87, 37.19], [-0.8, 0.55, 37.19], [-2.32, 7.38, 35.39], [-0.04, 6.63, 35.39], [-0.8, 0.55, 33.57], [-1.56, 5.87, 33.57], [-0.04, 6.63, 31.77], [-2.32, 7.39, 31.76], [-1.56, 5.87, 29.97], [-0.79, 0.55, 29.92], [-2.32, 7.38, 28.16], [-0.04, 6.6, 28.19], [-6.87, 5.11, 40.72], [-0.04, 2.83, 40.72], [-6.11, 3.59, 39.02], [-0.8, 4.35, 39.01], [-0.04, 2.83, 37.19], [-6.87, 5.11, 37.19], [-0.8, 4.35, 35.39], [-6.11, 3.59, 35.39], [-6.87, 5.11, 33.57], [-0.04, 2.83, 33.57], [-6.11, 3.58, 31.76], [-0.8, 4.34, 31.75], [-0.04, 2.81, 29.93], [-6.87, 5.11, 29.96], [-0.81, 4.32, 28.2], [-6.11, 3.6, 28.21]], "relaxed_positions_A": [[-7.59, 7.59, 7.28], [-1.9, 5.69, 8.77], [-5.69, 5.7, 8.77], [-0.0, 0.0, 10.99], [-7.59, 3.8, 10.46], [-1.9, 5.69, 12.67], [-5.69, 5.69, 12.67], [0.0, 0.0, 14.56], [0.0, 3.8, 14.56], [-1.9, 5.69, 16.46], [-5.69, 5.69, 16.46], [0.0, 0.0, 18.36], [0.0, 3.8, 18.36], [-1.9, 5.66, 20.23], [-5.74, 5.71, 20.33], [-7.48, 0.15, 22.43], [-7.62, 3.9, 22.01], [-1.86, 5.9, 23.67], [-5.69, 5.65, 23.83], [-7.47, 4.52, 25.64], [-3.79, 3.79, 7.28], [-5.7, 1.89, 8.77], [-1.89, 1.91, 8.77], [-3.8, 3.8, 10.99], [-3.8, 0.0, 10.46], [-5.69, 1.9, 12.67], [-1.9, 1.9, 12.67], [-3.8, 3.8, 14.56], [-3.8, 7.59, 14.56], [-5.69, 1.9, 16.46], [-1.9, 1.9, 16.46], [-3.8, 3.8, 18.36], [-3.8, 7.59, 18.36], [-5.68, 1.98, 20.25], [-1.87, 1.87, 20.31], [-3.73, 3.84, 22.37], [-3.78, 0.03, 22.07], [-6.97, 1.3, 25.47], [-3.69, 3.19, 25.56], [-4.04, 0.28, 25.49], [-5.34, 2.07, 40.72], [-6.1, 7.39, 40.72], [-4.59, 0.55, 39.02], [-6.87, 1.32, 39.01], [-6.11, 7.39, 37.18], [-5.35, 2.07, 37.19], [-6.87, 1.31, 35.39], [-4.59, 0.55, 35.39], [-5.35, 2.07, 33.56], [-6.11, 7.39, 33.56], [-4.59, 0.57, 31.75], [-6.86, 1.31, 31.72], [-6.11, 7.4, 29.89], [-5.34, 2.07, 29.89], [-6.91, 1.29, 27.82], [-4.57, 0.58, 28.14], [-2.31, 3.59, 40.72], [-3.07, 1.31, 40.72], [-1.55, 2.07, 39.02], [-3.83, 2.83, 39.01], [-3.07, 1.31, 37.18], [-2.31, 3.59, 37.19], [-3.83, 2.83, 35.39], [-1.55, 2.07, 35.39], [-2.31, 3.59, 33.56], [-3.07, 1.31, 33.56], [-1.55, 2.07, 31.76], [-3.83, 2.83, 31.72], [-3.07, 1.32, 29.92], [-2.32, 3.59, 29.93], [-3.8, 2.93, 27.84], [-1.56, 2.07, 28.21], [-3.83, 6.63, 40.72], [-4.59, 4.35, 40.72], [-3.07, 5.11, 39.02], [-5.35, 5.87, 39.01], [-4.59, 4.35, 37.18], [-3.83, 6.63, 37.19], [-5.35, 5.87, 35.39], [-3.07, 5.11, 35.39], [-3.83, 6.63, 33.56], [-4.59, 4.35, 33.56], [-3.07, 5.11, 31.77], [-5.35, 5.87, 31.73], [-4.59, 4.35, 29.92], [-3.83, 6.64, 29.93], [-5.35, 5.87, 28.13], [-3.06, 5.14, 28.22], [-0.79, 0.55, 40.72], [-1.55, 5.87, 40.72], [-0.03, 6.63, 39.02], [-2.31, 7.39, 39.01], [-1.55, 5.87, 37.18], [-0.79, 0.56, 37.19], [-2.31, 7.39, 35.39], [-0.03, 6.63, 35.39], [-0.79, 0.55, 33.56], [-1.55, 5.87, 33.56], [-0.03, 6.64, 31.77], [-2.31, 7.4, 31.73], [-1.55, 5.87, 29.95], [-0.79, 0.55, 29.91], [-2.3, 7.38, 28.11], [-0.04, 6.61, 28.18], [-6.86, 5.11, 40.72], [-0.03, 2.83, 40.72], [-6.11, 3.59, 39.02], [-0.79, 4.35, 39.01], [-0.03, 2.83, 37.18], [-6.87, 5.11, 37.19], [-0.79, 4.35, 35.39], [-6.11, 3.59, 35.39], [-6.87, 5.11, 33.56], [-0.03, 2.83, 33.56], [-6.1, 3.58, 31.75], [-0.79, 4.34, 31.73], [-0.03, 2.81, 29.92], [-6.86, 5.11, 29.94], [-0.8, 4.34, 28.16], [-6.11, 3.58, 28.2]], "largest_force_eV_per_A": 0.045}, "notes_on_the_results": {"warnings": ["TlCl's bare levels, and so the dipole, are those of its partly filled plane, and may be far from a real surface's. So may the line-up, where the crystals hardly bond.", "The joined cell has rearranged, moving an atom of Cl in TlCl by 2.7 Å, and another search could end elsewhere.", "The crystals have begun to react or mix, and the values include that. These atoms have lost at least half of their shortest bonds to their own crystal, and are bonded to the other: 1 Cl of TlCl (from Tl to V).", "The comparison with measurements had no search of the whole zone, and took every spin–orbit shift from r²SCAN, so it doesn't test how the edges of TlCl are found here."], "why_null": "Values of electron_barrier_eV, hole_barrier_eV, interface_dipole_eV and other_endings that aren't known to be sound are left out."}, "run_times": ["structure search with the learned potential PET-MAD and D3 (120 atoms): 248 s on 16 vCPUs (AMD EPYC).", "r²SCAN+rVV10 potentials and edges of a bulk crystal in our DFT code (2 atoms): 4 s on 16 vCPUs (AMD EPYC).", "HSE06 band edges of a bulk crystal in our DFT code (2 atoms): 4 s on 16 vCPUs (AMD EPYC).", "r²SCAN+rVV10 relaxation of a slab in our DFT code, 5 runs (40 to 120 atoms): 40 to 312 s each on 16 vCPUs (AMD EPYC, Intel Xeon).", "r²SCAN+rVV10 single point of a slab in our DFT code, 5 runs (40 to 120 atoms): 19 to 467 s each on 16 vCPUs (AMD EPYC, Intel Xeon).", "HSE06 band edges of TlCl, at listed points and over the zone, in our DFT code (2 atoms): 6 s on 16 vCPUs (AMD EPYC).", "HSE06 band edges of TlCl over the zone, without and with spin–orbit coupling, each started from r²SCAN, in our DFT code (2 atoms): 19 s on 16 vCPUs (Intel Xeon)."]}